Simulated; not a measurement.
{"material": "I4₁/amd Sn(110) on Fd-3m Ge(100)", "family": "metals on semiconductors and insulators", "design": {"substrate": "Ge", "film": "Sn", "fit": 1}, "method": "One abrupt interface between two stoichiometric slabs in vacuum, at 0 K, with the film strained to the substrate. Indices are on the axes of each space group's standard setting. Each crystal was relaxed beforehand in r²SCAN+rVV10 in VASP. The learned potential PET-MAD ranked its faces and endings, and with D3 chose the arrangement, and but for magnetic metals and some other magnets set the film's thinning and inner displacements and each slab's far face, which DFT holds as they are. r²SCAN+rVV10 in our DFT code (PAW, 480 eV, dipole correction) relaxed up to 6 Å on each side of the interface, and the same atoms of each slab alone, for up to three pairs of endings. The values are those of the pair with the highest work of separation less the cost of its two cuts, which is the potential's less what the bare slabs gain in DFT. A further search with PET-MAD and D3 then tried the film's other turns and mirror images, with the endings that had ranked first. The best placing of each was relaxed in the same way. They're ranked against single points of the first search's leading pair on that build. Another orientation is ranked by its joined cell's energy, as far as that holds with and without the change in the bare film's. A lead of under 0.05 J/m² counts as a tie, or under 0.2 where a cell has rearranged. Band edges are those of the unstrained bulk crystals in HSE06, plus any spin–orbit shift, lined up by the atoms' potentials in each slab's middle, and followed to the interface along any field there. The spin–orbit shifts of Ge are from r²SCAN in VASP.", "check_against_measurements": {"summary": "The barriers were compared with published measurements on 249 pairs, whatever face was measured and with a pair's two barriers related by its measured gap, and were 0.45 eV off for electrons and 0.53 for holes (root mean square), with the largest misses on wide gaps. Their differences between two substrates under one metal beat predicting none, though for electrons only narrowly without the gaps of over 5 eV, but those between two metals on one substrate didn't: they were 0.44 eV off against 0.38, though 70% of those measured at 0.2 eV or more had the right sign. The works were compared with those of 62 pairs, mostly from liquid drops on ceramics or glass and then raised by 28% (the median by which the solid metals' calculated surface energies exceed their liquids' measured surface tensions), and were 0.76 J/m² too high on average, most of all on nitrides, SiC and diamond, and their differences were worse than predicting none (1.04 against 0.54 J/m²). The dipole is unchecked. Where two metals' barriers were calculated to differ by 0.65 eV or more, the measured difference was typically a third of that, so a ranking of metals is the calculation's, and may not hold in real contacts. The 25 electron barriers that were calculated at 0.6 eV or less, with 1.5 eV or more for holes, were 0.5 eV too low on average. About a fifth of the library was added after this comparison: most of its magnets, ordered alloys and semimetals, every crystal of over 24 atoms, and those with Pr, Nd or a noble gas. Eleven electron barriers with those metals, seven of them Cr's, were then 0.77 eV off, or 0.43 without Cr on BN, which was 2.2 eV too low. Three more were stopped unfinished.", "properties": {"electron barrier": {"bar": "missed, with an error in a change of substrate of 0.63 eV, against a bar of 0.40 and 1.31 for predicting no change", "least_change_taken_as_resolved": "0.65 eV"}, "hole barrier": {"bar": "missed, with an error in a change of substrate of 0.80 eV, against a bar of 0.40 and 1.71 for predicting no change", "least_change_taken_as_resolved": "0.8 eV"}}, "failed": {"a barrier's change between two metals on one substrate": "an error of 0.44 eV, against a bar of 0.40 and 0.38 for predicting no change", "work of separation": "an error in a change of 1.04 J/m², against a bar of 0.45 and 0.54 for predicting no change"}}, "known_limit": "Against measurements of liquid metals on crystals with a gap, this method's works of separation did worse than predicting no change. They are those of ideal, clean faces, and can be many times the measured ones, above all on diamond, SiC and nitrides. Our DFT code often warns that a k-mesh, which is shifted off Γ, lacks the crystal's symmetry. For 107 bulk crystals with that warning, the HSE06 gaps were within 0.1 eV of VASP's. Its effect on the slabs is untested.", "warnings": ["Nothing tests how far the two crystals would react in time, or whether this interface could be grown. Other faces, endings or oxygen contents can give very different values."], "caution": "Some of these results are doubtful; see the notes after them.", "substrate": {"formula": "Ge", "space_group": "Fd-3m", "lattice_lengths_A": [5.658, 5.658, 5.658], "face": "(100)", "cells_in_the_ending": 1, "outer_planes_before_relaxing": "Ge, Ge at 1.4 Å, Ge at 2.8 Å", "hse06_gap_eV": 0.67, "r2scan_rvv10_gap_without_spin_orbit_coupling_eV": 0.44, "spin_orbit_coupling_included": true, "bare_ionisation_energy_eV": null, "bare_electron_affinity_eV": null}, "film": {"formula": "Sn", "space_group": "I4_1/amd", "lattice_lengths_A": [5.836, 5.836, 3.185], "face": "(110)", "cells_in_the_ending": 1, "outer_planes_before_relaxing": "Sn, Sn at 2.1 Å", "note": "The lattice lengths are the unstrained crystal's, and the bare levels the strained film's.", "bare_work_function_eV": 4.56}, "fit": "5 cells of Sn(110) on 4 of Ge(100), with [1-10] along [011], in 64.0 Å² and 102 atoms; the film is strained by +0.5% and −3.1% in the plane and +1.3% along its normal", "values": {"electron_barrier_eV": 0.72, "hole_barrier_eV": -0.05, "work_of_separation_J_per_m2": 1.38, "shortest_distance_across_A": 2.62, "interface_dipole_eV": null}, "standard_errors": {"work_of_separation_J_per_m2": 0.06, "electron_barrier_eV": 0.21, "hole_barrier_eV": 0.21, "interface_dipole_eV": null, "shortest_distance_across_A": 0.01}, "definitions": {"electron_barrier_eV": "The substrate's conduction edge less the Fermi level.", "hole_barrier_eV": "The Fermi level less the substrate's valence edge.", "work_of_separation_J_per_m2": "The energy to part the interface into two relaxed slabs, with the film still strained.", "shortest_distance_across_A": "The shortest distance between an atom of the substrate and one of the film.", "interface_dipole_eV": "How far joining raises the film's levels against the substrate's, from where a common vacuum level puts them.", "standard_errors": "Rough allowances for tied endings, a field in a slab, charge in r²SCAN's bands or a semimetal's gap on the k-mesh. They aren't statistical, and leave out the method's own error."}, "search": ["the learned potential PET-MAD, with D3's dispersion, relaxed 32 placings in its first search and 32 more in its further one, and has a work of separation of 1.42 J/m² for the reported placing", "Ge ends, before relaxing and in one cell of its face, in Ge, Ge at 1.4 Å, Ge at 2.8 Å", "Sn ends, before relaxing and in one cell of its face, in Sn, Sn at 2.1 Å", "the far face of Ge, away from the interface, is capped with hydrogen, which the count of atoms includes"], "other_endings": null, "bonding": "shortest distance across 2.62 Å (Sn–Ge, the film's atom first); contacts within 1.17 times their covalent radii and 0.7 Å of both atoms' shortest: Sn–Ge 12.5 per nm² at 2.62–2.64 Å", "structure": {"cell_A": [[-8.002, 0.0, 0.0], [-4.001, -8.002, 0.0], [0.0, 0.0, 48.0]], "symbols": "Ge Ge Ge Ge Ge Ge Ge Ge Ge Ge Ge Ge Ge Ge Ge Ge H H Ge Ge Ge Ge Ge Ge Ge Ge Ge Ge Ge Ge Ge Ge Ge Ge H H Ge Ge Ge Ge Ge Ge Ge Ge Ge Ge Ge Ge Ge Ge Ge Ge H H Ge Ge Ge Ge Ge Ge Ge Ge Ge Ge Ge Ge Ge Ge Ge Ge H H Sn Sn Sn Sn Sn Sn Sn Sn Sn Sn Sn Sn Sn Sn Sn Sn Sn Sn Sn Sn Sn Sn Sn Sn Sn Sn Sn Sn Sn Sn", "substrate_atoms": 72, "positions_from_the_learned_potential_A": [[-8.0, -1.99, 7.63], [-8.0, -3.99, 9.01], [-6.0, -4.0, 10.42], [-6.0, -2.0, 11.84], [-8.0, -2.0, 13.26], [-8.0, -0.0, 14.67], [-6.0, -0.0, 16.08], [-6.0, -2.0, 17.5], [-8.0, -2.0, 18.91], [-8.0, -4.0, 20.33], [-6.0, -4.0, 21.74], [-6.0, -2.0, 23.16], [-8.0, -1.98, 24.58], [-8.01, -4.0, 25.94], [-6.01, -4.01, 27.35], [-6.03, -2.07, 28.82], [-6.81, -1.99, 6.69], [-1.19, -1.99, 6.69], [-4.0, -1.99, 7.63], [-4.0, -3.99, 9.01], [-10.0, -4.0, 10.42], [-2.0, -2.0, 11.84], [-4.0, -2.0, 13.26], [-4.0, -0.0, 14.67], [-2.0, -0.0, 16.08], [-2.0, -2.0, 17.5], [-4.0, -2.0, 18.91], [-4.0, -4.0, 20.33], [-10.0, -4.0, 21.74], [-2.0, -2.0, 23.16], [-4.0, -1.98, 24.58], [-4.01, -4.0, 25.95], [-2.0, -4.0, 27.35], [-2.01, -2.07, 28.85], [-2.81, -1.99, 6.69], [-5.19, -1.99, 6.69], [-8.0, -5.99, 7.63], [-8.0, -7.99, 9.01], [-6.0, -8.0, 10.42], [-6.0, -6.0, 11.84], [-8.0, -6.0, 13.26], [-8.0, -4.0, 14.67], [-6.0, -4.0, 16.08], [-6.0, -6.0, 17.5], [-8.0, -6.0, 18.91], [-4.0, 0.0, 20.33], [-2.0, 0.0, 21.74], [-6.0, -6.0, 23.16], [-8.0, -6.03, 24.57], [-4.0, -0.0, 26.05], [-2.0, -0.0, 27.52], [-6.03, -5.94, 28.86], [-6.81, -5.99, 6.69], [-9.19, -5.99, 6.69], [-4.0, -5.99, 7.63], [-4.0, -7.99, 9.01], [-10.0, -8.0, 10.42], [-10.0, -6.0, 11.84], [-4.0, -6.0, 13.26], [-4.0, -4.0, 14.67], [-10.0, -4.0, 16.08], [-10.0, -6.0, 17.5], [-4.0, -6.0, 18.91], [0.0, 0.0, 20.33], [-6.0, 0.0, 21.74], [-10.0, -6.0, 23.16], [-4.0, -6.02, 24.58], [-4.01, -8.0, 26.05], [-6.01, -0.01, 27.49], [-10.0, -5.95, 28.83], [-10.81, -5.99, 6.69], [-5.19, -5.99, 6.69], [-6.33, -6.52, 41.31], [-8.33, -7.33, 39.28], [-2.33, -0.12, 37.14], [-8.25, -6.14, 35.09], [-6.17, -6.14, 32.99], [-4.63, -0.1, 32.22], [-10.33, -4.92, 41.31], [-4.33, -5.73, 39.28], [-10.33, -6.52, 37.14], [-4.2, -4.54, 35.07], [-10.11, -4.96, 33.04], [-4.0, -5.5, 30.5], [-6.33, -3.32, 41.31], [-8.33, -4.13, 39.28], [-6.33, -4.92, 37.14], [-8.19, -2.95, 35.11], [-6.07, -3.09, 33.07], [-8.04, -5.51, 30.55], [-2.33, -1.72, 41.31], [-4.33, -2.53, 39.28], [-2.33, -3.32, 37.14], [-4.24, -1.31, 35.02], [-2.05, -1.94, 32.97], [-4.04, -2.5, 30.5], [-6.33, -0.12, 41.31], [-8.33, -0.93, 39.28], [-6.33, -1.72, 37.14], [-4.2, -7.74, 35.1], [-11.67, -7.95, 32.17], [-8.01, -2.52, 30.53]], "relaxed_positions_A": [[-8.0, -1.99, 7.63], [-8.0, -3.99, 9.01], [-6.0, -4.0, 10.42], [-6.0, -2.0, 11.84], [-8.0, -2.0, 13.26], [-8.0, 0.0, 14.67], [-6.0, 0.0, 16.08], [-6.0, -2.0, 17.5], [-8.0, -2.0, 18.91], [-8.0, -4.0, 20.33], [-6.0, -4.0, 21.74], [-6.0, -2.0, 23.16], [-8.0, -1.99, 24.58], [-7.99, -4.0, 25.97], [-5.99, -4.01, 27.38], [-6.02, -2.03, 28.83], [-6.81, -1.99, 6.69], [-1.19, -1.99, 6.69], [-4.0, -1.99, 7.63], [-4.0, -3.99, 9.01], [-10.0, -4.0, 10.42], [-2.0, -2.0, 11.84], [-4.0, -2.0, 13.26], [-4.0, 0.0, 14.67], [-2.0, 0.0, 16.08], [-2.0, -2.0, 17.5], [-4.0, -2.0, 18.91], [-4.0, -4.0, 20.33], [-10.0, -4.0, 21.74], [-2.0, -2.0, 23.16], [-4.0, -1.99, 24.58], [-3.99, -4.0, 25.97], [-1.99, -4.0, 27.38], [-2.0, -2.03, 28.85], [-2.81, -1.99, 6.69], [-5.19, -1.99, 6.69], [-8.0, -5.99, 7.63], [-8.0, -7.99, 9.01], [-6.0, -8.0, 10.42], [-6.0, -6.0, 11.84], [-8.0, -6.0, 13.26], [-8.0, -4.0, 14.67], [-6.0, -4.0, 16.08], [-6.0, -6.0, 17.5], [-8.0, -6.0, 18.91], [-4.0, 0.0, 20.33], [-2.0, 0.0, 21.74], [-6.0, -6.0, 23.16], [-8.0, -6.01, 24.58], [-3.99, -0.0, 26.04], [-1.98, -0.0, 27.48], [-6.0, -5.97, 28.84], [-6.81, -5.99, 6.69], [-9.19, -5.99, 6.69], [-4.0, -5.99, 7.63], [-4.0, -7.99, 9.01], [-10.0, -8.0, 10.42], [-10.0, -6.0, 11.84], [-4.0, -6.0, 13.26], [-4.0, -4.0, 14.67], [-10.0, -4.0, 16.08], [-10.0, -6.0, 17.5], [-4.0, -6.0, 18.91], [0.0, 0.0, 20.33], [-6.0, 0.0, 21.74], [-10.0, -6.0, 23.16], [-4.0, -6.01, 24.58], [-4.0, -8.0, 26.02], [-6.0, -0.0, 27.47], [-9.97, -5.98, 28.83], [-10.81, -5.99, 6.69], [-5.19, -5.99, 6.69], [-6.39, -6.65, 41.3], [-8.38, -7.46, 39.26], [-2.38, -0.24, 37.12], [-8.35, -6.12, 35.07], [-6.19, -6.12, 32.97], [-4.62, -0.07, 32.31], [-10.39, -5.05, 41.3], [-4.38, -5.86, 39.26], [-10.39, -6.64, 37.12], [-4.25, -4.56, 35.1], [-10.16, -4.95, 33.0], [-3.97, -5.45, 30.45], [-6.39, -3.45, 41.3], [-8.38, -4.25, 39.26], [-6.39, -5.04, 37.12], [-8.24, -2.94, 35.08], [-6.1, -3.01, 33.02], [-7.99, -5.51, 30.49], [-2.38, -1.85, 41.3], [-4.38, -2.65, 39.26], [-2.38, -3.44, 37.12], [-4.31, -1.4, 35.05], [-2.04, -1.89, 32.89], [-4.03, -2.48, 30.49], [-6.39, -0.25, 41.3], [-8.38, -1.05, 39.26], [-6.39, -1.84, 37.12], [-4.25, -7.74, 35.06], [-11.7, -7.92, 32.15], [-8.0, -2.58, 30.48]], "largest_force_eV_per_A": 0.026}, "notes_on_the_results": {"warnings": ["The Fermi level has reached r²SCAN's own valence band, whose carriers hold it back, so the barriers are less sure. The edges are read just behind the relaxed atoms.", "A negative barrier's size isn't reliable, since the edges were corrected after the charge had settled, and the k-mesh misses the band's extremum. It means that there is little or no barrier, and that the other is about the gap.", "The joined cell has rearranged, moving an atom of Sn in Sn by 1.6 Å, and another search could end elsewhere.", "Alone, the slab of Ge has rearranged, moving an atom of Ge by 1.2 Å. Its bare levels are that slab's, and the work is measured against it.", "In the joined cell, through much of the slab of Sn, some distances between neighbours have changed by about 0.3 Å beyond any strain, so it may no longer have the structure that is named.", "Another arrangement ties with the reported one, so its values could have come first."], "why_null": "Values of bare_ionisation_energy_eV, bare_electron_affinity_eV, interface_dipole_eV and other_endings that aren't known to be sound are left out."}, "run_times": ["structure search with the learned potential PET-MAD and D3 (102 atoms): 181 s on 16 vCPUs (Intel Xeon).", "r²SCAN+rVV10 potentials and edges of a bulk crystal in our DFT code (2 atoms): 3 s on 16 vCPUs (AMD EPYC).", "HSE06 band edges of a bulk crystal in our DFT code (2 atoms): 4 s on 16 vCPUs (AMD EPYC).", "r²SCAN+rVV10 relaxation of a slab in our DFT code, 3 runs (30 to 102 atoms): 44 to 201 s each on 16 vCPUs (Intel Xeon).", "r²SCAN+rVV10 single point of a slab in our DFT code (102 atoms): 180 s on 60 vCPUs (Intel Xeon).", "r²SCAN+rVV10 single point of a slab in our DFT code, 2 runs (30 to 72 atoms): 57 to 94 s each on 16 vCPUs (AMD EPYC, Intel Xeon).", "structure search with the learned potential PET-MAD and D3 (102 atoms): 162 s on 16 vCPUs (Intel Xeon).", "r²SCAN+rVV10 single point of a slab in our DFT code, 2 runs (102 atoms): 126 to 415 s each on 32 vCPUs (Intel Xeon).", "r²SCAN+rVV10 single point of a slab in our DFT code, 2 runs (72 atoms): 256 to 265 s each on 16 vCPUs (Intel Xeon).", "r²SCAN+rVV10 single point of a slab in our DFT code, 2 runs (30 atoms): 52 to 129 s each on 8 vCPUs (AMD EPYC, Intel Xeon).", "potentials and band edges of a bulk crystal in our DFT code, in r²SCAN+rVV10 (2 atoms): 7 s on 16 vCPUs (AMD EPYC).", "r²SCAN+rVV10 relaxation of a slab in our DFT code, 2 runs (72 to 102 atoms): 39 to 218 s each on 16 vCPUs (AMD EPYC, Intel Xeon).", "r²SCAN+rVV10 relaxation of a slab in our DFT code (30 atoms): 75 s on 8 vCPUs (Intel Xeon).", "HSE06 band edges of Ge, at listed points and over the zone, in our DFT code (2 atoms): 8 s on 16 vCPUs (AMD EPYC)."]}